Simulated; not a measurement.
{"formula": "Rb2TcO4", "space_group": "Pnma", "property": "magnetic ordering temperature, exchange couplings and magnons", "method": {"name": "r²SCAN fit to collinear orders' energies, with a classical Monte Carlo", "program": "The DFT code and UppASD 6.0.2", "known_error": "On insulators in our tests, it came within a quarter of the measured ordering temperature for 8 of 17, and was mostly too high."}, "notes": ["These values belong to the calculated collinear order, which may well not be the real one, and another order would have others.", "The couplings are from the energies of collinear orders, with the relaxed crystal held. 15 runs were made, in cells of up to 56 atoms. The k-meshes have 24 to 36 points.", "The model leaves out anisotropy, which can hold a collinear order against a small gain.", "The Curie–Weiss temperature is much rougher than an ordering temperature, and can have the wrong sign where couplings compete.", "A coupling's neighbours are the number of such pairs that an atom of its first site has, on average.", "With the same couplings, quantum spins S would have mean-field and Curie–Weiss temperatures (S + 1)/S times as large as these classical ones.", "The remaining notes are on the crystal's structure and ground state.", "r²SCAN can choose the wrong magnetic order, or give one to a crystal that really has none."], "caution": "The crystal's structure or ground state is in some doubt; see the notes after the results.", "structure": {"cell": {"a": 8.08, "b": 6.241, "c": 11.136}, "sites": [["Rb", "4c", 0.0093, 0.25, 0.2063], ["Rb", "4c", 0.3393, 0.25, 0.9197], ["Tc", "4c", 0.281, 0.25, 0.5774], ["O", "4c", 0.204, 0.25, 0.4278], ["O", "4c", 0.498, 0.25, 0.5676], ["O", "8d", 0.2003, 0.0243, 0.6536]], "relaxed_in": "r²SCAN", "starting_structure": "a guess, made by putting other elements into another crystal's structure, and relaxing or resizing it with learned potentials"}, "values": {"curie_temperature_K": null, "mean_field_temperature_K": null, "curie_weiss_temperature_K": 2.5, "model_keeps_the_order": false, "magnon_bandwidth_meV": null, "mean_spins_with_what_they_induce_μB": {"Tc": 1.0}, "chief_couplings": [{"pair": "Tc–Tc", "distance_Å": 5.02, "neighbours": 2, "J_meV": 0.61}, {"pair": "Tc–Tc", "distance_Å": 5.58, "neighbours": 2, "J_meV": -0.02}, {"pair": "Tc–Tc", "distance_Å": 5.77, "neighbours": 2, "J_meV": -0.02}, {"pair": "Tc–Tc", "distance_Å": 6.24, "neighbours": 2, "J_meV": -0.32}, {"pair": "Tc–Tc", "distance_Å": 6.4, "neighbours": 4, "J_meV": 0.06}, {"pair": "Tc–Tc", "distance_Å": 8.08, "neighbours": 2, "J_meV": -0.02}]}, "ground_state": {"method": "r²SCAN", "program": "dft", "energy_above_hull_meV_per_atom": 6, "magnetic_order": "ferromagnetic", "kind_of_order_is_decided_in_this_method": false}, "notes_on_the_results": {"notes": ["They are fitted to E = −Σ J e·e over pairs of unit vectors, so a positive J favours parallel spins. There are 7 couplings, out to 8.3 Å, which take in those of longer bonds. Of the couplings, 1 is too small to tell from none, and taken as none. The fit misses the energies by 0.02 meV per spin, where those energies span 1.4 meV per spin.", "All of one atom's couplings add up to: Tc +0.66 meV.", "Cooled in UppASD, the model ends in a spiral with a period of about 13 Å, 0.18 meV per spin below this order. That gain is 35.4% of the cooled state's energy. In that state the Tc–Tc pairs at 5.02 Å that are parallel in this order have a mean cosine of +0.50, and the Tc–Tc pairs at 6.24 Å that are parallel in this order have a mean cosine of −0.50.", "In a classical Monte Carlo (UppASD) the cooled state orders at 0.94 K, against 3.9 K in mean field. Since that state isn't the collinear order that was calculated, neither of its temperatures is given as a value.", "The remaining notes are on the crystal's structure and ground state.", "The crystal lies 6 meV per atom above another structure of this formula, one built by analogy with a form of Rb₂RuO₄, in space group P2_1/c.", "The magnetic order is undecided, since the lowest states are too close to rank with confidence.", "The gap depends on the order: in r²SCAN and on the same k-points, another state, with opposed spins and no net moment, has a gap that is 0.20 eV wider.", "Without a U, the gap in r²SCAN of a compound with moments on an open d shell can be several times too narrow."]}, "run_times": {"this_property": ["r²SCAN single point, 15 runs (spin-polarised): from 14 s (28 atoms, 36 k-points) to 56 s (56 atoms, 24 k-points) on 16 vCPUs, summing to 7.8 min.", "UppASD, classical Heisenberg Monte Carlo temperature scan with the model's ground state (4 spins and 28 couplings per cell, supercells of some thousands of spins): 30 s on 16 vCPUs (Intel Xeon).", "Together these used 2.2 vCPU-hours."]}}